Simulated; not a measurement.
{"material": "amorphous Sr₄₈Si₃₅Mg₁₇ oxide", "family": "silicate, aluminate and oxynitride glasses", "design": {"Al": 0, "Mg": 17, "Sr": 48, "La": 0, "Y": 0, "Sc": 0, "Ta": 0, "Ti": 0, "nitrogen": 0}, "nominal_atomic_percent": {"Sr": 20.43, "Si": 14.89, "Mg": 7.23, "O": 57.45}, "method": "One small cell of this glass, which a learned potential quenched from the melt. r²SCAN in the DFT code relaxed the atoms without spin, in a cell whose volume the potential had set, and HSE06 was run on the result. A gap lies between a cell's highest filled and lowest empty levels at Γ, so tail and defect states count. The formation energy is from the elements' crystals and O₂ and N₂ molecules, with no correction. The quench is many orders of magnitude faster than any real melt's, and the glass has no hydrogen or pores, so a deposited film may be denser or lighter. This composition may crystallise or unmix when it is really melted.", "check_against_measurements": "None of these values has been checked against measurements.", "atoms_in_the_cell": {"Mg": 6, "O": 46, "Si": 12, "Sr": 16}, "shows_crystalline_order": false, "formation_energy_ev_per_atom": -3.096, "r2scan_gap_ev": 3.618, "hse06_gap_ev": 4.647, "relaxation": {"converged": true, "steps": 8, "energy_change_ev": -0.11, "largest_force_left_ev_per_angstrom": 0.058}, "structure_from_the_learned_potential": {"cubic_cell_side_angstrom": 10.617, "positions_angstrom": {"Mg": [[0.467, 3.864, 3.406], [1.821, 2.408, 0.374], [8.068, 5.367, 3.082], [10.462, 10.095, 6.062], [2.652, 2.519, 5.277], [1.98, 10.439, 3.327]], "O": [[4.373, 7.941, 10.34], [1.111, 1.661, 4.004], [8.425, 6.878, 10.039], [8.818, 7.344, 2.058], [6.844, 0.769, 10.04], [9.0, 6.238, 6.713], [4.447, 8.817, 5.028], [1.158, 4.237, 9.722], [2.868, 8.573, 2.742], [2.555, 6.925, 8.661], [9.668, 3.809, 6.534], [2.208, 4.314, 4.233], [4.063, 0.116, 3.227], [3.873, 5.932, 5.689], [1.294, 6.342, 5.733], [1.355, 4.135, 1.681], [2.257, 4.039, 6.768], [2.853, 5.915, 0.391], [2.174, 1.623, 9.181], [9.649, 8.686, 7.155], [1.097, 9.406, 4.774], [4.365, 2.481, 4.21], [6.176, 1.474, 2.4], [5.649, 8.67, 2.694], [4.928, 5.553, 9.287], [10.382, 1.791, 0.326], [10.341, 9.686, 0.084], [8.754, 4.917, 1.242], [7.046, 7.951, 7.23], [8.364, 7.995, 4.858], [9.41, 2.7, 3.331], [3.215, 1.274, 6.72], [3.761, 2.77, 0.514], [0.281, 6.392, 0.522], [0.772, 0.409, 7.427], [7.53, 4.744, 5.165], [1.72, 0.343, 1.322], [6.196, 0.567, 4.84], [9.961, 0.256, 2.449], [7.895, 3.167, 9.311], [8.262, 0.972, 7.84], [9.309, 0.582, 4.915], [6.138, 5.528, 2.733], [3.076, 9.86, 8.357], [5.904, 2.132, 7.829], [9.835, 5.291, 4.185]], "Si": [[2.301, 0.613, 7.911], [8.476, 7.821, 6.457], [4.258, 9.051, 3.431], [9.221, 6.407, 0.773], [3.757, 6.582, 9.701], [9.081, 4.986, 5.607], [2.456, 5.187, 5.602], [10.142, 1.321, 3.748], [7.181, 1.783, 8.787], [0.112, 0.35, 0.956], [1.391, 5.137, 0.425], [5.241, 1.241, 3.712]], "Sr": [[2.597, 8.228, 6.446], [5.256, 10.394, 6.935], [8.112, 2.575, 1.117], [4.054, 4.198, 2.444], [7.674, 2.267, 5.736], [0.546, 5.755, 7.933], [6.223, 7.095, 1.005], [7.195, 5.42, 8.48], [2.037, 8.752, 10.505], [4.682, 0.643, 0.594], [0.334, 7.461, 3.674], [5.887, 6.733, 4.886], [3.804, 3.377, 8.609], [8.495, 9.408, 9.184], [10.347, 2.361, 8.478], [7.778, 9.734, 3.362]]}}, "structure_relaxed_by_dft": {"cubic_cell_side_angstrom": 10.617, "positions_angstrom": {"Mg": [[0.473, 3.878, 3.427], [1.826, 2.396, 0.337], [8.045, 5.358, 3.101], [10.474, 10.095, 6.022], [2.657, 2.516, 5.276], [1.963, 10.471, 3.322]], "O": [[4.356, 7.914, 10.386], [1.087, 1.664, 4.001], [8.512, 6.895, 10.052], [8.834, 7.381, 2.069], [6.909, 0.766, 10.071], [8.997, 6.226, 6.714], [4.437, 8.788, 4.944], [1.121, 4.247, 9.747], [2.876, 8.626, 2.659], [2.555, 6.897, 8.699], [9.67, 3.796, 6.508], [2.219, 4.342, 4.248], [4.044, 0.169, 3.233], [3.866, 5.928, 5.754], [1.3, 6.348, 5.765], [1.343, 4.089, 1.687], [2.243, 4.023, 6.774], [2.87, 5.854, 0.431], [2.155, 1.656, 9.119], [9.622, 8.694, 7.077], [1.097, 9.381, 4.733], [4.395, 2.528, 4.246], [6.154, 1.547, 2.388], [5.653, 8.772, 2.596], [4.949, 5.548, 9.352], [10.364, 1.763, 0.268], [10.353, 9.654, 0.122], [8.751, 4.946, 1.264], [7.069, 7.911, 7.329], [8.204, 7.942, 4.877], [9.397, 2.733, 3.343], [3.16, 1.194, 6.657], [3.763, 2.732, 0.488], [0.317, 6.406, 0.616], [0.76, 0.298, 7.471], [7.537, 4.739, 5.151], [1.705, 0.377, 1.32], [6.197, 0.568, 4.808], [9.927, 0.291, 2.437], [7.869, 3.176, 9.286], [8.27, 0.979, 7.834], [9.306, 0.595, 4.907], [6.12, 5.557, 2.722], [3.119, 9.879, 8.396], [5.874, 2.057, 7.884], [9.828, 5.314, 4.183]], "Si": [[2.292, 0.584, 7.909], [8.435, 7.799, 6.46], [4.263, 9.097, 3.361], [9.249, 6.426, 0.814], [3.751, 6.561, 9.746], [9.08, 4.981, 5.599], [2.452, 5.185, 5.634], [10.119, 1.351, 3.739], [7.194, 1.765, 8.797], [0.105, 0.349, 0.953], [1.386, 5.119, 0.457], [5.242, 1.281, 3.705]], "Sr": [[2.632, 8.222, 6.453], [5.227, 10.41, 6.893], [8.122, 2.603, 1.103], [4.053, 4.174, 2.393], [7.663, 2.277, 5.736], [0.537, 5.751, 7.953], [6.24, 7.097, 1.0], [7.21, 5.463, 8.499], [2.065, 8.766, 10.583], [4.708, 0.634, 0.59], [0.431, 7.419, 3.642], [5.849, 6.69, 4.857], [3.824, 3.377, 8.619], [8.567, 9.436, 9.142], [10.368, 2.344, 8.425], [7.791, 9.715, 3.364]]}}, "run_times": ["a learned potential's quench at 7 K/ps in LAMMPS, 4 melts to a run, 4 runs (399 to 402 atoms): 3,370 to 3,749 s each on 4 vCPUs (AMD EPYC).", "a learned potential's quench of 6 small cells in LAMMPS (80 atoms): 301 s on 4 vCPUs (AMD EPYC).", "r²SCAN relaxation, 6 runs (78 to 82 atoms): 27 to 113 s each on 16 vCPUs (Intel Xeon).", "r²SCAN single point, 6 runs (78 to 82 atoms): 10 to 18 s each on 16 vCPUs (Intel Xeon).", "HSE06 single point, 6 runs (78 to 82 atoms): 30 to 57 s each on 16 vCPUs (Intel Xeon)."]}